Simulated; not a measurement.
{"reaction": "Mo(CH2CHCH2)4 + HCl → Mo(CH2CHCH2)3Cl + CH3CHCH2", "what": "Protolysis in the gas: the Cl of HCl takes the place of CH2CHCH2 on Mo, and that leaves with its H.", "abbreviations": {"CH2CHCH2": "allyl"}, "about": "One reaction of two uncharged molecules in the gas. The first is a precursor for atomic layer or chemical vapour deposition, a fragment of one or the product of its earlier exchanges, and the other a co-reactant, etchant, by-product or radical that it may meet. Such reactions run where doses overlap, and are only analogues of those on a surface. The reaction was listed by rule, so the same pair may react faster in another way, and its molecules may never have been made. Each is taken as a monomer, though some, such as BH3 and many of Al's, dimerise. Formulas show which atoms are joined, and no multiple bonds.", "method": {"program": "PySCF 2.15.1, in Gaussian basis sets with density fitting. Elements beyond Kr have scalar-relativistic core potentials, and lighter ones no relativity.", "search": "The learned potential OrbMol-v2 searched each molecule's shapes, conformers and spins. It sought the path from random guesses with the bonds half made, and by drawing the free molecules together, and followed each saddle down on both sides. Isomers of one complex are taken to interconvert freely.", "structures": "The lowest few forms of each molecule and the lowest path's saddles were relaxed in ωB97X-D3(BJ), in def2-TZVP with def2-SVP on C and H. So were that path's intermediates, and the reactants' complex and the deepest one where the potential binds them by over 34 kJ/mol, in one whole spin. That functional also gave the harmonic vibrations (by finite differences), the dipoles, the Mayer bond orders and the Hirshfeld charges, whose free atoms are spherical, spin-restricted Hartree–Fock ones.", "energies": "Single points on those structures in def2-TZVPD, with no counterpoise correction. ωB97M-V is the main method, and each molecule has the spin that is lowest in it. Open shells are unrestricted, and so is a singlet saddle, pair's complex or molecule with a partly filled d shell, where ωB97X-D3(BJ) finds that lower. Those states were tested for stability only in that functional, from which the others start. The d⁰ molecules of Cr, Ru and Os were tested too, unless a doubt says otherwise, but are taken as open shells only where all four functionals prefer that by 8 kJ/mol or more, since exact exchange favours it. Other singlet molecules are restricted and untested. r²SCAN has no exact exchange, and usually puts barriers too low. Spin–orbit coupling is left out, but for the levels of free O, OH and halogen atoms, which are from separate first-order PBE0 runs in our DFT code.", "thermal_terms": "Ideal gases at 1 bar, of rigid rotors with unscaled harmonic vibrations, each in one conformer. The entropy of modes under about 100 cm⁻¹ is damped by Grimme's formula. All the methods share these terms.", "rates": "Transition-state theory from the free reactants over each saddle, with Eckart's tunnelling. That is in series with their meeting, as hard spheres 5 Å across, and with the products' parting, by detailed balance with such a meeting (or for a single product, with its falling apart at kT/h). They're forward rates, in the limit of high pressure, with any complex in a steady state. An error of 10 kJ/mol changes one eightfold at 300 °C. The shared entropies' error can be tenfold too, and isn't in the spread."}, "known_errors": ["Against measurements on small molecules, ωB97M-V missed three of our five marks. Its reaction enthalpies are off by 7 kJ/mol on average (8%) in 27 cases with no transition metal, which passed, and by 20 (24%) in 14 with one, which missed. Its 16 rates of abstraction are off threefold on average, which passed. Its 12 other rates are off twentyfold, and their changes between like cases by 106%, which missed. The worst are its only two of transition metals: Ti(NMe2)4 with NH3 is ten million times too slow, for no known reason, and Fe(CO)4 with H2, which changes spin, 20,000 times too fast. Its 20 activation energies are off by 7 kJ/mol (42%), which missed. In that order CCSD(T), which lacks that Ti case, is off by 6%, 16%, elevenfold, eightfold and 21%. Four more cases have no calculated rate. Nearly all the rates are of silanes and germanes, and none is of Mo, W, Ru, Rh or Ir, nor of an exchange between centres, a silylation, an addition to an oxo or a transfer of O.", "In 47 random cases with a rate, most of them small, a separate search from other random starts gave one over ten times higher in 1 (2%), by 300,000 times, and over ten times lower in 2.", "DFT refines only the potential's lowest saddle for a stage, unless that fails. "], "molecules": {"Mo(CH2CHCH2)4": {"spin": "singlet", "reacting_bonds": ["Mo–C 2.29 Å, order 0.52; summed over that group's 3 donor atoms, 1.93"], "charges_e": ["Mo +0.48"], "dipole_D": 0.01, "symmetry_number": 4}, "HCl": {"spin": "singlet", "reacting_bonds": ["H–Cl 1.28 Å, order 0.99"], "dipole_D": 1.26, "symmetry_number": 1}, "Mo(CH2CHCH2)3Cl": {"spin": "singlet", "reacting_bonds": ["Mo–Cl 2.39 Å, order 0.99"], "charges_e": ["Mo +0.54"], "dipole_D": 3.99, "symmetry_number": 1}, "CH3CHCH2": {"spin": "singlet", "reacting_bonds": ["H–C 1.10 Å, order 0.96"], "dipole_D": 0.39, "symmetry_number": 1}}, "reaction_enthalpy_at_298_K_kJ_mol": {"ωB97M-V": -65.5, "PW6B95-D3(BJ)": -58.2, "PBE0-D3(BJ)": -64.2, "r²SCAN-D4": -70.3, "range": "12.1 kJ/mol, 19% of their mean size", "signs": "agree"}, "of_which_zero_point_kJ_mol": 0.4, "reaction_entropy_at_298_K_J_mol_K": 80.1, "ωB97M-V_reaction_free_energy_at_1_bar_kJ_mol": {"100 °C": -95.0, "200 °C": -102.3, "300 °C": -109.3, "400 °C": -116.2}, "paths": [{"whole_spin": "singlet", "tries": 248, "path": "The lowest found. A lower one may exist.", "stages": [{"saddle_between": "the reactants' complex and an intermediate that of the reacting bonds has only the old Mo–C and the new H–C, by descents on the potential, whose saddle is like this one", "imaginary_mode_cm-1": "1094i", "enthalpy_over_the_free_reactants_at_298_K_kJ_mol": {"ωB97M-V": 86.4, "PW6B95-D3(BJ)": 77.1, "PBE0-D3(BJ)": 72.1, "r²SCAN-D4": 67.2, "range": "19.2 kJ/mol, 25% of their mean size", "signs": "agree"}, "of_which_zero_point_kJ_mol": 1.7, "entropy_at_298_K_J_mol_K": -130.4, "parting": ["Mo–C 2.28 Å, order 0.55; summed over that group's 3 donor atoms, 1.57", "H–Cl 1.71 Å, order 0.47"], "forming": ["Mo–Cl 3.89 Å, order 0.06", "H–C 1.35 Å, order 0.41"], "charge_on_the_first_reactants_atoms_e": 0.34, "structure_Å": "Mo 0.00 0.00 0.00; C -0.70 -0.38 -2.18; H -0.52 0.50 -2.80; H -0.38 -1.31 -2.65; C -1.78 -0.42 -1.30; H -2.25 -1.38 -1.06; C -2.12 0.73 -0.55; H -2.05 1.71 -1.00; H -2.91 0.62 0.20; C 1.25 0.29 2.11; H 2.25 0.63 2.41; H 0.81 -0.33 2.90; C 0.44 1.44 1.71; H 0.98 2.34 1.40; C -0.94 1.47 1.69; H -1.54 0.79 2.28; H -1.43 2.39 1.35; C 1.94 -0.05 -1.30; H 2.76 -0.62 -0.86; H 1.67 -0.31 -2.32; C 1.72 1.24 -0.80; H 2.36 1.57 0.02; C 0.54 1.97 -1.09; H 0.14 2.00 -2.11; H 0.37 2.90 -0.54; C -1.22 -1.49 1.41; H -1.35 -1.27 2.48; H -2.15 -1.62 0.86; C -0.05 -2.16 1.04; H 0.74 -2.28 1.79; C 0.36 -2.32 -0.29; H -0.37 -2.55 -1.06; H 1.38 -2.68 -0.45; Cl 3.22 -1.71 1.34; H 1.91 -0.61 1.37"}, {"saddle_between": "an intermediate that of the reacting bonds has only the old Mo–C and the new H–C and the products' complex, by descents on the potential, whose saddle is like this one", "imaginary_mode_cm-1": "94i", "enthalpy_over_the_free_reactants_at_298_K_kJ_mol": {"ωB97M-V": 60.2, "PW6B95-D3(BJ)": 65.4, "PBE0-D3(BJ)": 57.2, "r²SCAN-D4": 54.6, "range": "10.8 kJ/mol, 18% of their mean size", "signs": "agree"}, "of_which_zero_point_kJ_mol": 9.4, "entropy_at_298_K_J_mol_K": -119.9, "parting": ["Mo–C 2.52 Å, order 0.47; summed over that group's 3 donor atoms, 0.96", "H–Cl 3.43 Å, order 0.00"], "forming": ["Mo–Cl 4.07 Å, order 0.05", "H–C 1.10 Å, order 0.92"], "other_bonds_between_the_two": ["H–Cl 2.21 Å, order 0.17", "H–Cl 2.28 Å, order 0.15"], "charge_on_the_first_reactants_atoms_e": 0.54, "structure_Å": "Mo 0.00 0.00 0.00; C -1.54 -0.58 -2.61; H -1.45 0.33 -3.21; H -0.55 -1.11 -2.57; C -2.15 -0.34 -1.27; H -2.63 -1.20 -0.79; C -2.33 0.88 -0.68; H -2.09 1.81 -1.21; H -2.94 0.97 0.21; C 1.14 0.19 1.93; H 2.23 0.14 1.83; H 0.74 -0.47 2.70; C 0.53 1.43 1.66; H 1.13 2.28 1.32; C -0.86 1.54 1.54; H -1.53 0.97 2.18; H -1.26 2.49 1.17; C 2.02 -0.12 -1.00; H 2.91 -0.52 -0.52; H 1.66 -0.75 -1.85; C 1.71 1.24 -0.90; H 2.31 1.87 -0.23; C 0.47 1.69 -1.40; H 0.16 1.33 -2.38; H 0.16 2.72 -1.17; C 0.88 -2.15 0.35; H 1.34 -2.61 -0.53; H 1.46 -2.11 1.27; C -0.53 -2.15 0.39; H -1.03 -2.57 -0.50; C -1.23 -1.38 1.35; H -0.88 -1.35 2.38; H -2.32 -1.32 1.26; Cl 1.00 -2.63 -2.94; H -2.15 -1.32 -3.15"}], "lowest_complexes_found": [{"what": "an intermediate that of the reacting bonds has only the old Mo–C and the new H–C", "enthalpy_over_the_free_reactants_at_298_K_kJ_mol": {"ωB97M-V": 56.4, "PW6B95-D3(BJ)": 56.6, "PBE0-D3(BJ)": 52.7, "r²SCAN-D4": 53.0, "range": "3.9 kJ/mol, 7% of their mean size", "signs": "agree"}, "entropy_at_298_K_J_mol_K": -121.8, "parting": ["Mo–C 2.32 Å, order 0.57; summed over that group's 3 donor atoms, 1.30", "H–Cl 2.37 Å, order 0.18"], "forming": ["Mo–Cl 4.20 Å, order 0.03", "H–C 1.15 Å, order 0.74"], "other_bonds_between_the_two": ["Mo–H 2.14 Å, order 0.17", "H–Cl 2.28 Å, order 0.13"], "charge_on_the_first_reactants_atoms_e": 0.58}]}], "rates": {"°C": [100, 200, 300, 400], "log10_rate_constant_cm3_per_molecule_and_s": {"ωB97M-V": [-25.0, -22.4, -20.7, -19.5], "PW6B95-D3(BJ)": [-23.7, -21.4, -19.9, -18.8], "PBE0-D3(BJ)": [-23.0, -20.9, -19.4, -18.4], "r²SCAN-D4": [-22.3, -20.3, -19.0, -18.0], "range": [2.7, 2.1, 1.7, 1.5]}, "ωB97M-V_log10_chance_per_collision": [-15.6, -13.1, -11.4, -10.2], "ωB97M-V_limited_at_300_°C_by": "a saddle", "ωB97M-V_tunnelling_factor_at_the_highest_saddle": [2.4, 1.7, 1.4, 1.3]}, "run_times": ["search over shapes, conformers and spins, with the learned potential OrbMol-v2, 2 runs (26 to 33 atoms): 248 to 251 s each on 16 vCPUs (AMD EPYC).", "ωB97X-D3(BJ) relaxations and vibrations, and single points in four functionals, in PySCF, 2 runs (26 to 33 atoms): 3,839 to 4,586 s each on 16 vCPUs (AMD EPYC).", "search over shapes, conformers and spins, with the learned potential OrbMol-v2, 2 runs (2 to 9 atoms): 10 to 29 s each on 4 vCPUs (AMD EPYC).", "ωB97X-D3(BJ) relaxations and vibrations, and single points in four functionals, in PySCF, 2 runs (2 to 9 atoms): 8 to 117 s each on 4 vCPUs (AMD EPYC).", "search for a reaction's path, with the learned potential OrbMol-v2, 2 runs (35 atoms): 1,555 to 4,629 s each on 16 vCPUs (AMD EPYC, Intel Xeon).", "ωB97X-D3(BJ) saddle search and vibrations, and single points in four functionals, in PySCF, 2 runs (35 atoms): 3,988 to 4,735 s each on 16 vCPUs (AMD EPYC, Intel Xeon).", "ωB97X-D3(BJ) relaxation of a complex, its vibrations, and single points in four functionals, in PySCF (35 atoms): 6,534 s on 16 vCPUs (Intel Xeon)."]}